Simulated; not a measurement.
{"series": "Local modes of N_i(+1) across hosts", "what_changes": "the host", "about": "These values are gathered from the members' own records, and the series may have further members that aren't given here. A pair of members is compared in the methods that have both. The methods disagree on it if two put it in opposite orders, each by more than any stated margin, and it's otherwise too close to tell if one is within that margin. Signs are counted likewise. A percentage is null where the mean size is within the margin. Agreement between methods doesn't show that they're right.", "quantities": [{"quantity": "the harmonic wavenumber of the highest local vibrational mode of the defect's light atoms and their neighbours, in cm⁻¹", "methods_and_checks": ["Plane-wave PAW DFT in VASP, by finite displacements, in cells of 64 to 224 sites. Each method relaxes the defect itself, on one fixed lattice. A mode counts as local only outside the host's phonon bands, so a defect with none may still vibrate faster than one whose mode lies in a gap between them. Another method's value is for the mode that is highest in r²SCAN, though it may not be that method's own highest. It's r²SCAN's value times their ratio, which may be from a smaller cell or fewer k-points. A small v is a vacancy. For modes of heavier atoms, r²SCAN passed a check against 45 measured lines in semiconductors, with none in an oxide. It found no mode for one. Its harmonic values of the rest were 2.0% off on average and 9% at worst, and its changes between defects in one host were 8% off, with the right sign in 269 of the 270 that were over 3%. HSE06 was about 2% off, and PBEsol and RPBE 3 to 4% too low."], "members": [{"member": "4H-SiC", "note": "In r²SCAN it lies 48% above the host's phonon bands. The light atom with the largest share is N (48%), which is nearest to C at 1.32 Å and Si at 1.74 Å.", "r²SCAN": 1418.0, "HSE06": 1472.0, "PBEsol": 1404.0, "RPBE": 1392.0}, {"member": "Hf₀.₅Zr₀.₅O₂ in hafnia's polar orthorhombic form, with Hf and Zr in alternate (001) planes", "note": "In r²SCAN it lies 30% above the host's phonon bands. The light atom with the largest share is N (67%), which is nearest to O at 1.40 Å and O at 1.51 Å.", "r²SCAN": 1016.0, "HSE06": 1072.0, "PBEsol": 1003.0, "RPBE": 990.0}, {"member": "bixbyite In₂O₃", "note": "In r²SCAN it lies 132% above the host's phonon bands. The light atom with the largest share is N (53%), which is nearest to O at 1.25 Å and In at 2.24 Å.", "r²SCAN": 1458.0, "HSE06": 1577.0, "PBEsol": 1422.0, "RPBE": 1402.0}, {"member": "cubic BN", "note": "In r²SCAN it lies 29% above the host's phonon bands. The light atom with the largest share is N (49%), which is nearest to N at 1.24 Å and B at 1.48 Å.", "r²SCAN": 1692.0, "HSE06": 1729.0, "PBEsol": 1677.0, "RPBE": 1669.0}, {"member": "diamond", "note": "In r²SCAN it lies 40% above the host's phonon bands. The light atom with the largest share is N (49%), which is nearest to C at 1.25 Å and C at 1.39 Å.", "r²SCAN": 1883.0, "HSE06": 1904.0, "PBEsol": 1849.0, "RPBE": 1853.0}, {"member": "monoclinic HfO₂", "note": "In r²SCAN it lies 6% above the host's phonon bands. The light atom with the largest share is N (51%), which is nearest to O at 1.46 Å and O at 1.53 Å.", "r²SCAN": 872.0, "HSE06": 945.0, "PBEsol": 865.0, "RPBE": 840.0}, {"member": "monoclinic ZrO₂", "note": "In r²SCAN it lies 10% above the host's phonon bands. The light atom with the largest share is N (53%), which is nearest to O at 1.45 Å and O at 1.51 Å.", "r²SCAN": 884.0, "HSE06": 950.0, "PBEsol": 879.0, "RPBE": 851.0}, {"member": "silicon", "note": "In r²SCAN it lies 70% above the host's phonon bands. The light atom with the largest share is N (70%), which is nearest to Si at 1.70 Å and Si at 1.78 Å.", "r²SCAN": 881.0, "HSE06": 898.0, "PBEsol": 844.0, "RPBE": 847.0}, {"member": "wurtzite AlN", "note": "In r²SCAN it lies 67% above the host's phonon bands. The light atom with the largest share is N (51%), which is nearest to N at 1.27 Å and Al at 1.89 Å.", "r²SCAN": 1499.0, "HSE06": 1579.0, "PBEsol": 1483.0, "RPBE": 1464.0}, {"member": "wurtzite GaN", "note": "In r²SCAN it lies 103% above the host's phonon bands. The light atom with the largest share is N (49%), which is nearest to N at 1.27 Å and Ga at 1.95 Å.", "r²SCAN": 1509.0, "HSE06": 1582.0, "PBEsol": 1494.0, "RPBE": 1485.0}, {"member": "wurtzite ZnO", "note": "In r²SCAN it lies 143% above the host's phonon bands. The light atom with the largest share is N (53%), which is nearest to O at 1.26 Å and Zn at 2.04 Å.", "r²SCAN": 1420.0, "HSE06": 1557.0, "PBEsol": 1391.0, "RPBE": 1381.0}, {"member": "zinc-blende GaAs", "note": "In r²SCAN it lies 144% above the host's phonon bands. The light atom with the largest share is N (88%), which is nearest to Ga at 1.86 Å and As at 1.90 Å. Its form may be metastable in r²SCAN.", "r²SCAN": 695.0, "HSE06": 721.0, "PBEsol": 667.0, "RPBE": 644.0}, {"member": "α-quartz SiO₂", "note": "In r²SCAN it lies 30% above the host's phonon bands. The light atom with the largest share is N (52%), which is nearest to O at 1.21 Å and Si at 1.86 Å.", "r²SCAN": 1596.0, "HSE06": 1742.0, "PBEsol": 1556.0, "RPBE": 1534.0}, {"member": "β-Si₃N₄", "note": "In r²SCAN it lies 47% above the host's phonon bands. The light atom with the largest share is N (50%), which is nearest to N at 1.25 Å and Si at 1.77 Å. Its form may be metastable in r²SCAN.", "r²SCAN": 1648.0, "HSE06": 1816.0, "PBEsol": 1540.0, "RPBE": 1541.0}], "agreement": {"margin": 10.0, "all methods": {"on_each_member's_sign": {"agree": 14, "disagree": 0}, "on_each_pair's_order": {"agree": 80, "disagree": 4, "too_close_to_tell": 7}}, "HSE06 against r²SCAN": {"on_each_member's_sign": {"agree": 14, "disagree": 0}, "on_each_pair's_order": {"agree": 82, "disagree": 2, "too_close_to_tell": 7}, "mean_difference": 76.6, "mean_absolute_difference_as_percent_of_the_mean_size": 5.8, "mean_absolute_difference_in_changes_between_members_as_percent_of_their_mean_size": 13.0}, "PBEsol against r²SCAN": {"on_each_member's_sign": {"agree": 14, "disagree": 0}, "on_each_pair's_order": {"agree": 86, "disagree": 1, "too_close_to_tell": 4}, "mean_difference": -28.4, "mean_absolute_difference_as_percent_of_the_mean_size": 2.1, "mean_absolute_difference_in_changes_between_members_as_percent_of_their_mean_size": 5.7}, "RPBE against r²SCAN": {"on_each_member's_sign": {"agree": 14, "disagree": 0}, "on_each_pair's_order": {"agree": 85, "disagree": 0, "too_close_to_tell": 6}, "mean_difference": -41.3, "mean_absolute_difference_as_percent_of_the_mean_size": 3.1, "mean_absolute_difference_in_changes_between_members_as_percent_of_their_mean_size": 5.1}}}]}